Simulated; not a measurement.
{"property": "how strain changes a point defect's energies", "host": "zinc-blende GaAs", "formula": "GaAs", "defect": "S on a site of As", "symbol": "S_As", "method": "Plane-wave PAW DFT, in a supercell of 256 sites with one k-point away from Γ, Gaussian smearing of 0.01 eV and no symmetry, at 0 K and without vibrations, dispersion or spin–orbit coupling. Each charge starts from its own lowest site, structure and spin, which a search of many sites, rebonded shapes and random moves had found in r²SCAN and HSE06, without strain and with an older build. HSE06 relaxed the atoms to 0.005 eV/Å without strain, and to 0.01 at each strain of the series. DD-r²SCAN and r²SCAN each moved the atoms again, without strain. Each method has its own lattice and elastic constants, and its cutoff's middle is 390 eV in HSE06, 450 eV in DD-r²SCAN and 450 eV in r²SCAN. DD-r²SCAN is a dielectric-dependent global hybrid on r²SCAN, whose 8.6% of exact exchange is the inverse of r²SCAN's optical permittivity. G₀W₀ gives only the slope of the host's gap, on r²SCAN's orbitals and lattice and among 6×6×6 k-points, and warned that its gap or screening isn't converged. Each relaxed cell was searched for lower electronic states. A strained one starts from the unstrained structure and magnetic order, so another form may come lower under strain. Dipoles come from the stress less the perfect supercell's, averaged over the defect's own symmetry. Charged formation energies have Kumagai and Oba's correction, with r²SCAN's static permittivity and its slope in the strain. Their dipoles take the band edge's own slope, in place of the program's estimated offset.", "known_error": "Against measurements, and as a share of their mean size, HSE06 missed the volumes of 12 dopants in Si, Ge, GaAs and diamond by 20% on average, the pressure shifts of 16 levels in Si, Ge, GaAs and InP by 19%, and the traceless dipoles of 6 defects in Si and diamond by 26%, with every clear sign right. Most of those levels' shifts are largely the band's own. No other host was checked, and so no oxide or nitride.", "definitions": "Strain and stress are positive in tension. The conventional cell's a lies along x and its b in the plane of x and y, and tensors are listed as xx, yy, zz, yz, xz and xy. The elastic dipole is minus the formation energy's slope in the strain, with the atoms' chemical potentials fixed. The relaxation volume is that energy's slope in the pressure, where 1 Å³ is 6.24 meV/GPa. It's the crystal's change of volume at a fixed number of sites. An atom's listed neighbours are only its nearest, and may leave out bonds that are over about a tenth longer. A charged defect's values depend on where its electrons go, and have the Fermi level tied to the valence band's top unless they name the conduction band. Where a strain splits either edge, dipoles and slopes take its mean, while the series takes the highest valence state and the lowest conduction one. Under biaxial strain the crystal is a film on the named plane with a free face, and under uniaxial stress a bar along the named direction with free sides, both by linear elasticity.", "notes": [], "host_crystal": {"space_group": "F-43m", "a_b_c_Å": {"HSE06": [5.684, 5.684, 5.684], "DD-r²SCAN": [5.658, 5.658, 5.658], "r²SCAN": [5.668, 5.668, 5.668]}, "volume_per_atom_Å3": {"HSE06": 22.95, "DD-r²SCAN": 22.64, "r²SCAN": 22.76}, "bulk_modulus_GPa": {"HSE06": 72, "DD-r²SCAN": 75, "r²SCAN": 72}, "elastic_constants_in_HSE06_GPa": {"C11": 117, "C12": 50, "C44": 60}, "band_gap_eV": {"HSE06": 1.28, "DD-r²SCAN": 1.4, "r²SCAN": 0.96}, "gap_under_pressure_meV_per_GPa": {"HSE06": 117.0, "DD-r²SCAN": 113.9, "r²SCAN": 110.7, "G₀W₀": 123.9}, "dipole_to_add_per_unit_charge_for_the_conduction_band_in_HSE06_eV": [8.4, 8.4, 8.4, 0.0, 0.0, 0.0]}, "states": [{"charge": 1, "net_spin_μB": 0, "structure_in_HSE06": {"point_group_within_0.04_Å": "-43m", "in_words": "One S has 4 Ga at 2.49 Å, and lies on a site of As, which in the perfect crystal has 4 neighbours at a mean 2.46 Å.", "nearest_atoms_Å": ["S 0.00 0.00 0.00", "Ga -1.44 -1.44 1.44", "Ga 1.44 1.44 1.44", "Ga -1.44 1.44 -1.44", "Ga 1.44 -1.44 -1.44"]}, "Bader_charges_and_volumes_in_HSE06": "S -0.99 e and 28.3 Å³; the perfect host's As -0.82 e and 29.4 Å³; the perfect host's Ga +0.82 e and 16.5 Å³", "elastic_dipole_eV": {"HSE06": [-0.9, -0.9, -0.9, 0.0, 0.0, 0.0], "DD-r²SCAN": [-0.9, -0.9, -0.9, 0.0, 0.0, 0.0], "r²SCAN": [-0.8, -0.8, -0.8, 0.0, 0.0, 0.0]}, "relaxation_volume_Å3": {"HSE06": -2.0, "DD-r²SCAN": -1.9, "r²SCAN": -1.7}, "relaxation_volume_with_the_Fermi_level_at_the_conduction_band_Å3": {"HSE06": 16.8, "DD-r²SCAN": 16.4, "r²SCAN": 16.1}, "slopes_of_the_formation_energy": {"meV_per_%_of_biaxial_strain": {"(0 0 1)": {"HSE06": 10, "DD-r²SCAN": 10, "r²SCAN": 9}}, "meV_per_%_of_strain_under_uniaxial_stress": {"[1 1 0]": {"HSE06": 5, "DD-r²SCAN": 5, "r²SCAN": 4}}}}], "agreement_of_the_methods": "Each of the defect's volumes and slopes has 3 methods. Of the 3 that aren't close to zero, they agree on every sign, and their range is a median 15% of the largest size.", "series_in_HSE06": {"hydrostatic_pressure": {"volume_change_%": [-1.5, 0.0, 1.5], "pressure_GPa": [1.12, 0.0, -1.04], "band_gap_eV": [1.413, 1.285, 1.158], "charge_+1": {"change_in_formation_energy_meV": [-14, 0, 13], "the_same_at_the_conduction_band_meV": [114, 0, -113], "mean_distance_from_S_to_its_4_nearest_Ga_Å": [2.475, 2.492, 2.508]}}, "biaxial_strain_on_(0 0 1)": {"strain_%": [-2.0, -1.0, 0.0, 1.0, 2.0], "stress_GPa": [-2.67, -1.29, 0.0, 1.2, 2.32], "volume_change_per_unit_strain": 1.15, "band_gap_eV": [1.392, 1.342, 1.285, 1.114, 0.947], "rise_of_the_valence_top_beyond_its_mean_slope_meV": [82, 39, 0, 72, 141], "what_spin–orbit_coupling_would_add_to_that_rise_meV": [1, 1, 0, -29, -48], "charge_+1": {"change_in_formation_energy_meV": [53, 26, 0, 80, 154], "the_same_at_the_conduction_band_meV": [160, 84, 0, -90, -184], "mean_distance_from_S_to_its_4_nearest_Ga_Å": [2.468, 2.48, 2.492, 2.504, 2.516]}}, "uniaxial_stress_along_[1 1 0]": {"strain_%": [-1.0, 0.0, 1.0], "stress_GPa": [-1.25, 0.0, 1.19], "volume_change_per_unit_strain": 0.56, "band_gap_eV": [1.27, 1.285, 1.2], "rise_of_the_valence_top_beyond_its_mean_slope_meV": [59, 0, 34], "what_spin–orbit_coupling_would_add_to_that_rise_meV": [-24, 0, -7], "charge_+1": {"change_in_formation_energy_meV": [53, 0, 38], "the_same_at_the_conduction_band_meV": [39, 0, -46], "mean_distance_from_S_to_its_4_nearest_Ga_Å": [2.486, 2.492, 2.497]}}}, "run_times": ["HSE06 relaxation and search for lower states of the perfect supercell, in the DFT code (256 atoms): 90 s on one H200.", "HSE06 relaxation and search for lower states, in the DFT code (256 atoms): 98 s on one H100.", "HSE06 relaxations and searches for lower states under strain of the perfect supercell, in the DFT code, 3 runs (256 atoms): 169 to 311 s each on one H200.", "HSE06 relaxations and searches for lower states under strain, in the DFT code (256 atoms): 703 s on one H100.", "DD-r²SCAN relaxation and search for lower states of the perfect supercell, in the DFT code (256 atoms): 122 s on one H200.", "DD-r²SCAN relaxation and search for lower states, in the DFT code (256 atoms): 135 s on one H100.", "r²SCAN relaxation and search for lower states of the perfect supercell, in the DFT code (256 atoms): 281 s on 32 vCPUs (AMD EPYC).", "r²SCAN relaxation and search for lower states, in the DFT code (256 atoms): 567 s on 32 vCPUs (AMD EPYC 9755)."]}